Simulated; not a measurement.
{"material": "Fm-3m Cu(100) on I-42m Cu₂ZnGeS₄(001)", "family": "metals on semiconductors and insulators", "design": {"substrate": "Cu2ZnGeS4", "film": "Cu", "fit": 1}, "method": "One abrupt interface between two stoichiometric slabs in vacuum, at 0 K, with the film strained to the substrate. Indices are on the axes of each space group's standard setting. Each crystal was relaxed beforehand in r²SCAN+rVV10 in VASP. The learned potential PET-MAD ranked its faces and endings, and with D3 chose the arrangement, and but for magnetic metals and some other magnets set the film's thinning and inner displacements and each slab's far face, which DFT holds as they are. r²SCAN+rVV10 in our DFT code (PAW, 480 eV, dipole correction) relaxed up to 6 Å on each side of the interface, and the same atoms of each slab alone, for up to three pairs of endings. The values are those of the pair with the highest work of separation less the cost of its two cuts, which is the potential's less what the bare slabs gain in DFT. Band edges are those of the unstrained bulk crystals in HSE06, plus any spin–orbit shift from r²SCAN in VASP, lined up by the atoms' potentials in each slab's middle, and followed to the interface along any field there.", "check_against_measurements": {"summary": "The barriers were compared with published measurements on 249 pairs, whatever face was measured and with a pair's two barriers related by its measured gap, and were 0.45 eV off for electrons and 0.53 for holes (root mean square), with the largest misses on wide gaps. Their differences between two substrates under one metal beat predicting none, though for electrons only narrowly without the gaps of over 5 eV, but those between two metals on one substrate didn't: they were 0.44 eV off against 0.38, though 70% of those measured at 0.2 eV or more had the right sign. The works were compared with those of 62 pairs, mostly from liquid drops on ceramics or glass and then raised by 28% (the median by which the solid metals' calculated surface energies exceed their liquids' measured surface tensions), and were 0.76 J/m² too high on average, most of all on nitrides, SiC and diamond, and their differences were worse than predicting none (1.04 against 0.54 J/m²). The dipole is unchecked. Where two metals' barriers were calculated to differ by 0.65 eV or more, the measured difference was typically a third of that, so a ranking of metals is the calculation's, and may not hold in real contacts. The 25 electron barriers that were calculated at 0.6 eV or less, with 1.5 eV or more for holes, were 0.5 eV too low on average. About a fifth of the library was added after this comparison: most of its magnets, ordered alloys and semimetals, every crystal of over 24 atoms, and those with Pr, Nd or a noble gas. Eleven electron barriers with those metals, seven of them Cr's, were then 0.77 eV off, or 0.43 without Cr on BN, which was 2.2 eV too low. Three more were stopped unfinished.", "properties": {"electron barrier": {"bar": "missed, with an error in a change of substrate of 0.63 eV, against a bar of 0.40 and 1.31 for predicting no change", "least_change_taken_as_resolved": "0.65 eV"}, "hole barrier": {"bar": "missed, with an error in a change of substrate of 0.80 eV, against a bar of 0.40 and 1.71 for predicting no change", "least_change_taken_as_resolved": "0.8 eV"}}, "failed": {"a barrier's change between two metals on one substrate": "an error of 0.44 eV, against a bar of 0.40 and 0.38 for predicting no change", "work of separation": "an error in a change of 1.04 J/m², against a bar of 0.45 and 0.54 for predicting no change"}}, "warnings": ["Nothing tests how far the two crystals would react in time, or whether this interface could be grown. Other faces, endings or oxygen contents can give very different values."], "caution": "Some of these results are doubtful; see the notes after them.", "substrate": {"formula": "Cu2ZnGeS4", "space_group": "I-42m", "lattice_lengths_A": [5.262, 5.262, 10.58], "face": "(001)", "cells_in_the_ending": 1, "outer_planes_before_relaxing": "Cu, S₂ at 1.3 Å, ZnGe at 2.6 Å (the cut goes through a plane of Cu₂, and leaves it partly filled, with Cu)", "on_the_relaxed_bare_face": "each element's outermost atom lies at a depth of 0.0 Å for Cu, 0.3 Å for S, 1.6 Å for Zn and 1.7 Å for Ge", "hse06_gap_eV": 1.66, "r2scan_rvv10_gap_without_spin_orbit_coupling_eV": 0.8, "spin_orbit_coupling_included": true, "bare_ionisation_energy_eV": 5.42, "bare_electron_affinity_eV": 3.75}, "film": {"formula": "Cu", "space_group": "Fm-3m", "lattice_lengths_A": [3.569, 3.569, 3.569], "face": "(100)", "cells_in_the_ending": 1, "outer_planes_before_relaxing": "Cu, Cu at 1.8 Å", "note": "The lattice lengths are the unstrained crystal's, and the bare levels the strained film's.", "bare_work_function_eV": 4.6}, "fit": "9 cells of Cu(100) on 2 of Cu₂ZnGeS₄(001), with [01-1] along [110], in 55.4 Å² and 143 atoms; the film is strained by −1.7% and −1.7% in the plane and +2.2% along its normal", "values": {"electron_barrier_eV": 0.49, "hole_barrier_eV": 1.18, "work_of_separation_J_per_m2": 1.2, "shortest_distance_across_A": 2.37, "interface_dipole_eV": 0.36}, "standard_errors": {}, "definitions": {"electron_barrier_eV": "The substrate's conduction edge less the Fermi level.", "hole_barrier_eV": "The Fermi level less the substrate's valence edge.", "work_of_separation_J_per_m2": "The energy to part the interface into two relaxed slabs, with the film still strained.", "shortest_distance_across_A": "The shortest distance between an atom of the substrate and one of the film.", "interface_dipole_eV": "How far joining raises the film's levels against the substrate's, from where a common vacuum level puts them."}, "search": ["the learned potential PET-MAD, with D3's dispersion, relaxed 32 placings, and has a work of separation of 1.41 J/m² for this one", "Cu₂ZnGeS₄ ends, before relaxing and in one cell of its face, in Cu, S₂ at 1.3 Å, ZnGe at 2.6 Å (the cut goes through a plane of Cu₂, and leaves it partly filled, with Cu)"], "other_endings": [], "bonding": "shortest distance across 2.37 Å (Cu–Cu, the film's atom first); contacts within 1.17 times their covalent radii and 0.7 Å of both atoms' shortest: Cu–Cu 14.4 per nm² at 2.37–2.63 Å, Cu–S 7.2 per nm² at 2.50–2.75 Å", "structure": {"cell_A": [[5.262, 5.262, 0.0], [-5.262, 5.262, 0.0], [0.0, 0.0, 50.4]], "symbols": "Cu S S Zn Ge S S Cu Cu S S Zn Ge S S Cu Cu S S Zn Ge S S Cu Cu S S Zn Ge S S Cu Cu S S Zn Ge S S Cu Cu S S Zn Ge S S Cu Cu S S Zn Ge S S Cu Cu S S Zn Ge S S Cu Cu S S Zn Ge S S Cu Cu S S Zn Ge S S Cu Cu Cu Cu Cu Cu Cu Cu Cu Cu Cu Cu Cu Cu Cu Cu Cu Cu Cu Cu Cu Cu Cu Cu Cu Cu Cu Cu Cu Cu Cu Cu Cu Cu Cu Cu Cu Cu Cu Cu Cu Cu Cu Cu Cu Cu Cu Cu Cu Cu Cu Cu Cu Cu Cu Cu Cu Cu Cu Cu Cu Cu Cu Cu", "substrate_atoms": 80, "positions_from_the_learned_potential_A": [[-2.64, 5.27, 6.58], [1.22, 1.54, 6.84], [-1.23, 9.0, 6.84], [-0.0, 0.0, 8.17], [2.63, 2.63, 8.22], [1.36, 3.93, 9.57], [-1.36, 6.61, 9.57], [0.0, 2.63, 10.85], [-2.63, 5.27, 10.88], [3.99, 3.99, 12.17], [1.28, 1.28, 12.17], [2.63, 2.63, 13.51], [0.0, 0.0, 13.51], [-1.28, 6.54, 14.86], [1.28, 3.99, 14.86], [-2.63, 5.26, 16.16], [0.0, 2.63, 16.16], [1.36, 1.36, 17.46], [3.91, 3.91, 17.46], [0.0, 0.0, 18.8], [2.63, 2.63, 18.8], [1.36, 3.91, 20.15], [-1.36, 6.62, 20.15], [0.0, 2.63, 21.45], [-2.63, 5.26, 21.45], [3.99, 3.99, 22.75], [1.28, 1.28, 22.75], [2.63, 2.63, 24.09], [0.0, 0.0, 24.09], [-1.28, 6.54, 25.44], [1.28, 3.99, 25.44], [-2.66, 5.3, 26.71], [0.0, 2.63, 26.75], [-3.91, 6.61, 28.07], [-1.35, 9.16, 28.07], [-0.0, 10.52, 29.41], [-2.63, 7.89, 29.46], [1.36, 3.98, 30.85], [-1.36, 6.53, 30.85], [3.22, 5.12, 31.35], [2.62, 5.27, 6.58], [1.22, 6.8, 6.84], [-1.23, 3.74, 6.84], [-0.0, 5.27, 8.17], [-2.63, 2.63, 8.22], [-3.9, 3.93, 9.57], [3.9, 6.61, 9.57], [0.0, 7.89, 10.85], [2.63, 5.27, 10.88], [-1.28, 3.99, 12.17], [1.28, 6.54, 12.17], [-2.63, 2.63, 13.51], [0.0, 5.26, 13.51], [-1.28, 1.28, 14.86], [-3.99, 3.99, 14.86], [2.63, 5.26, 16.16], [0.0, 7.89, 16.16], [1.36, 6.62, 17.46], [-1.36, 3.91, 17.46], [0.0, 5.26, 18.8], [-2.63, 2.63, 18.8], [-3.91, 3.91, 20.15], [-1.36, 1.36, 20.15], [0.0, 7.89, 21.45], [2.63, 5.26, 21.45], [-1.28, 3.99, 22.75], [1.28, 6.54, 22.75], [-2.63, 2.63, 24.09], [0.0, 5.26, 24.09], [-1.28, 1.28, 25.44], [-3.99, 3.99, 25.44], [2.68, 5.22, 26.71], [0.0, 7.89, 26.75], [1.37, 6.56, 28.01], [-1.37, 3.96, 28.01], [0.0, 5.26, 29.39], [2.64, 7.89, 29.29], [1.11, 8.81, 30.68], [-1.1, 1.71, 30.68], [-3.23, 5.41, 31.35], [5.26, 5.26, 43.82], [-3.51, 5.26, 42.06], [-0.0, 0.0, 40.24], [-3.51, 5.26, 38.45], [5.26, 5.26, 36.64], [-3.5, 5.22, 34.84], [-0.0, 10.52, 33.02], [1.75, 1.75, 43.82], [-1.76, 7.02, 42.06], [1.75, 1.76, 40.24], [-1.75, 7.02, 38.45], [-3.51, 7.0, 36.65], [-1.73, 7.03, 34.89], [-3.49, 6.98, 33.17], [3.51, 3.51, 43.82], [-0.0, 8.77, 42.06], [3.51, 3.51, 40.24], [-0.0, 8.77, 38.45], [3.5, 3.52, 36.66], [0.0, 8.78, 34.84], [3.47, 3.54, 33.17], [1.75, 8.77, 43.82], [-1.76, 3.51, 42.06], [-3.51, 3.51, 40.24], [-1.75, 3.51, 38.45], [-3.5, 3.5, 36.65], [-1.73, 3.47, 34.79], [-3.5, 3.51, 32.98], [-1.76, 5.26, 43.82], [-0.0, 5.26, 42.06], [-1.75, 5.26, 40.24], [-0.0, 5.26, 38.45], [-1.75, 5.25, 36.65], [-0.0, 5.27, 34.88], [-1.65, 5.25, 33.14], [-0.0, 7.02, 43.82], [1.75, 7.02, 42.06], [-0.0, 7.02, 40.24], [1.75, 7.02, 38.45], [0.01, 7.03, 36.66], [1.73, 7.06, 34.79], [-0.06, 7.08, 32.97], [3.51, 7.02, 43.82], [-0.0, 1.75, 42.06], [-1.75, 1.76, 40.24], [-0.0, 1.75, 38.45], [3.5, 7.02, 36.64], [-0.01, 1.74, 34.84], [3.51, 7.0, 32.98], [-0.0, 3.51, 43.82], [1.75, 3.51, 42.06], [-0.0, 3.51, 40.24], [1.75, 3.51, 38.45], [-0.01, 3.5, 36.66], [1.72, 3.5, 34.89], [0.05, 3.45, 32.97], [1.75, 5.26, 43.82], [3.51, 5.26, 42.06], [1.75, 5.26, 40.24], [3.51, 5.26, 38.45], [1.75, 5.28, 36.65], [3.49, 5.3, 34.84], [1.65, 5.29, 33.14]], "relaxed_positions_A": [[-2.64, 5.27, 6.58], [1.22, 1.54, 6.84], [-1.23, 9.0, 6.84], [-0.0, 0.0, 8.17], [2.63, 2.63, 8.22], [1.36, 3.93, 9.57], [-1.36, 6.61, 9.57], [0.0, 2.63, 10.85], [-2.63, 5.27, 10.88], [3.99, 3.99, 12.17], [1.28, 1.28, 12.17], [2.63, 2.63, 13.51], [0.0, 0.0, 13.51], [-1.28, 6.54, 14.86], [1.28, 3.99, 14.86], [-2.63, 5.26, 16.16], [0.0, 2.63, 16.16], [1.36, 1.36, 17.46], [3.91, 3.91, 17.46], [0.0, 0.0, 18.8], [2.63, 2.63, 18.8], [1.36, 3.91, 20.15], [-1.36, 6.62, 20.15], [0.0, 2.63, 21.45], [-2.63, 5.26, 21.45], [3.99, 3.99, 22.75], [1.28, 1.28, 22.75], [2.63, 2.63, 24.09], [0.0, 0.0, 24.09], [-1.28, 6.54, 25.44], [1.28, 3.99, 25.44], [-2.65, 5.29, 26.71], [-0.01, 2.64, 26.74], [-3.92, 6.62, 28.02], [-1.34, 9.17, 28.02], [0.0, 10.52, 29.38], [-2.63, 7.89, 29.38], [1.41, 3.95, 30.78], [-1.41, 6.57, 30.78], [3.22, 5.11, 31.49], [2.62, 5.27, 6.58], [1.22, 6.8, 6.84], [-1.23, 3.74, 6.84], [-0.0, 5.27, 8.17], [-2.63, 2.63, 8.22], [-3.9, 3.93, 9.57], [3.9, 6.61, 9.57], [0.0, 7.89, 10.85], [2.63, 5.27, 10.88], [-1.28, 3.99, 12.17], [1.28, 6.54, 12.17], [-2.63, 2.63, 13.51], [0.0, 5.26, 13.51], [-1.28, 1.28, 14.86], [-3.99, 3.99, 14.86], [2.63, 5.26, 16.16], [0.0, 7.89, 16.16], [1.36, 6.62, 17.46], [-1.36, 3.91, 17.46], [0.0, 5.26, 18.8], [-2.63, 2.63, 18.8], [-3.91, 3.91, 20.15], [-1.36, 1.36, 20.15], [0.0, 7.89, 21.45], [2.63, 5.26, 21.45], [-1.28, 3.99, 22.75], [1.28, 6.54, 22.75], [-2.63, 2.63, 24.09], [0.0, 5.26, 24.09], [-1.28, 1.28, 25.44], [-3.99, 3.99, 25.44], [2.66, 5.24, 26.71], [0.01, 7.88, 26.74], [1.36, 6.56, 28.0], [-1.36, 3.96, 28.0], [0.0, 5.26, 29.42], [2.63, 7.89, 29.29], [1.13, 8.86, 30.66], [-1.13, 1.66, 30.66], [-3.22, 5.41, 31.49], [5.26, 5.26, 43.98], [-3.51, 5.26, 42.22], [-0.0, 0.0, 40.41], [-3.51, 5.26, 38.61], [5.26, 5.26, 36.77], [-3.5, 5.22, 34.96], [-0.0, 10.52, 33.14], [1.75, 1.75, 43.98], [-1.76, 7.02, 42.22], [1.75, 1.76, 40.41], [-1.76, 7.02, 38.61], [-3.51, 7.0, 36.79], [-1.74, 7.02, 35.01], [-3.48, 6.99, 33.28], [3.5, 3.51, 43.98], [-0.01, 8.77, 42.22], [3.51, 3.51, 40.41], [-0.0, 8.77, 38.61], [3.51, 3.52, 36.79], [0.0, 8.78, 34.95], [3.47, 3.53, 33.29], [1.75, 8.77, 43.98], [-1.76, 3.51, 42.22], [-3.51, 3.51, 40.41], [-1.76, 3.51, 38.61], [-3.5, 3.5, 36.78], [-1.74, 3.47, 34.91], [-3.51, 3.51, 33.08], [-1.76, 5.26, 43.98], [-0.01, 5.26, 42.22], [-1.76, 5.26, 40.41], [-0.0, 5.26, 38.61], [-1.75, 5.24, 36.78], [-0.0, 5.26, 35.0], [-1.65, 5.24, 33.26], [-0.01, 7.02, 43.98], [1.75, 7.02, 42.22], [-0.0, 7.02, 40.41], [1.75, 7.02, 38.61], [0.01, 7.03, 36.79], [1.74, 7.06, 34.92], [-0.05, 7.07, 33.12], [3.5, 7.02, 43.98], [-0.01, 1.75, 42.22], [-1.76, 1.76, 40.41], [-0.0, 1.75, 38.61], [3.5, 7.02, 36.78], [-0.01, 1.74, 34.96], [3.51, 7.01, 33.08], [-0.01, 3.51, 43.98], [1.75, 3.51, 42.22], [-0.0, 3.51, 40.41], [1.75, 3.51, 38.61], [-0.01, 3.5, 36.79], [1.73, 3.5, 35.01], [0.05, 3.46, 33.12], [1.75, 5.26, 43.98], [3.5, 5.26, 42.22], [1.75, 5.26, 40.41], [3.51, 5.26, 38.61], [1.75, 5.28, 36.78], [3.49, 5.3, 34.96], [1.65, 5.29, 33.26]], "largest_force_eV_per_A": 0.031}, "notes_on_the_results": {"known_limit": "Against measurements of liquid metals on crystals with a gap, this method's works of separation did worse than predicting no change. They are those of ideal, clean faces, and can be many times the measured ones, above all on diamond, SiC and nitrides. Our DFT code often warns that a k-mesh, which is shifted off Γ, lacks the crystal's symmetry. For 107 bulk crystals with that warning, the HSE06 gaps were within 0.1 eV of VASP's. Its effect on the slabs is untested. ", "warnings": ["Cu₂ZnGeS₄'s bare levels, and so the dipole, are those of its partly filled plane, and may be far from a real surface's. So may the line-up, where the crystals hardly bond."]}, "run_times": ["structure search with the learned potential PET-MAD and D3 (143 atoms): 211 s on 16 vCPUs (AMD EPYC).", "r²SCAN+rVV10 potentials and edges of a bulk crystal in our DFT code (8 atoms): 7 s on 16 vCPUs (AMD EPYC).", "HSE06 band edges of a bulk crystal in our DFT code (8 atoms): 18 s on 16 vCPUs (AMD EPYC).", "r²SCAN+rVV10 relaxation of a slab in our DFT code, 3 runs (63 to 143 atoms): 68 to 376 s each on 16 vCPUs (Intel Xeon).", "r²SCAN+rVV10 single point of a slab in our DFT code, 3 runs (63 to 143 atoms): 62 to 304 s each on 16 vCPUs (AMD EPYC, Intel Xeon)."]}